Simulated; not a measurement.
{"formula": "FrAuSe2", "space_group": "P4/mbm", "property": "Bader charges", "method": {"name": "r²SCAN+rVV10, with Bader's analysis of the density", "program": "our DFT code", "known_error": "In our tests on over 100 crystals, our DFT code's and VASP's mean charges of an element differed by 0.01 e in the median, and by about 0.3 e at most, in perchlorates, where our DFT code's match a calculation with all the electrons."}, "notes": ["A Bader charge is not an oxidation state: in a salt it's usually smaller, and in an alloy it also counts how the atoms share the space.", "Our own script averages the atoms' charges, and gives any maximum of the density on a bond between two like atoms of a non-metal or metalloid to those atoms.", "The values leave out spin–orbit coupling.", "The remaining notes are on the crystal's structure and ground state.", "Nearly all the compounds of Fr from which the hull is built are copies of like elements' compounds, so a missing competing phase is likelier than usual."], "caution": "The crystal's structure or ground state is in some doubt; see the notes after the results.", "structure": {"cell": {"a": 8.35, "c": 3.773}, "sites": [["Fr", "2a", 0, 0, 0], ["Au", "2d", 0, 0.5, 0], ["Se", "4h", 0.1381, 0.6381, 0.5]], "relaxed_in": "r²SCAN+rVV10", "starting_structure": "a guess, made by putting other elements into another crystal's structure, with its cell estimated from like compounds, by learned potentials and a fit to DFT's volumes"}, "values": {"mean_charges_e": {"Fr": 0.8, "Au": 0.11, "Se": -0.45}, "mean_basin_volumes_Å3": {"Fr": 38.7, "Au": 26.4, "Se": 33.2}}, "ground_state": {"method": "r²SCAN+rVV10", "program": "our DFT code", "energy_above_hull_meV_per_atom": 0, "magnetic_order": "none"}, "notes_on_the_results": {"notes": ["The remaining notes are on the crystal's structure and ground state.", "At its size, the gap in r²SCAN+rVV10 is typically 20 to 40% too narrow, by our tests, and can be under half the real one."]}, "run_times": {"this_property": ["Our DFT code, r²SCAN+rVV10 single point with Bader charges (8 atoms, 160 k-points): 36 s on 4 vCPUs (Intel Xeon)."]}}